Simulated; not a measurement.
{"property": "how strain changes a point defect's energies", "host": "rutile SnO2", "formula": "SnO2", "defect": "F on a site of O", "symbol": "F_O", "method": "Plane-wave PAW DFT, in a supercell of 120 sites with one k-point away from Γ, Gaussian smearing of 0.01 eV and no symmetry, at 0 K and without vibrations, dispersion or spin–orbit coupling. Each charge starts from its own lowest site, structure and spin, which a search of many sites, rebonded shapes and random moves had found in r²SCAN and HSE06, without strain and with an older build. HSE06 relaxed the atoms to 0.005 eV/Å without strain, and to 0.01 at each strain of the series. DD-r²SCAN and r²SCAN each moved the atoms again, without strain. Each method has its own lattice and elastic constants, and its cutoff's middle is 510 eV in HSE06, 570 eV in DD-r²SCAN and 570 eV in r²SCAN. DD-r²SCAN is a dielectric-dependent global hybrid on r²SCAN, whose 24.3% of exact exchange is the inverse of r²SCAN's optical permittivity. G₀W₀ gives only the slope of the host's gap, on r²SCAN's orbitals and lattice and among 4×4×4 k-points, and warned that its gap or screening isn't converged. Each relaxed cell was searched for lower electronic states. A strained one starts from the unstrained structure and magnetic order, so another form may come lower under strain. Dipoles come from the stress less the perfect supercell's, averaged over the defect's own symmetry. Charged formation energies have Kumagai and Oba's correction, with r²SCAN's static permittivity and its slope in the strain. Their dipoles take the band edge's own slope, in place of the program's estimated offset.", "known_error": "Against measurements, and as a share of their mean size, HSE06 missed the volumes of 12 dopants in Si, Ge, GaAs and diamond by 20% on average, the pressure shifts of 16 levels in Si, Ge, GaAs and InP by 19%, and the traceless dipoles of 6 defects in Si and diamond by 26%, with every clear sign right. Most of those levels' shifts are largely the band's own. No other host was checked, and so no oxide or nitride.", "definitions": "Strain and stress are positive in tension. The conventional cell's a lies along x and its b in the plane of x and y, and tensors are listed as xx, yy, zz, yz, xz and xy. The elastic dipole is minus the formation energy's slope in the strain, with the atoms' chemical potentials fixed. The relaxation volume is that energy's slope in the pressure, where 1 Å³ is 6.24 meV/GPa. It's the crystal's change of volume at a fixed number of sites. An atom's listed neighbours are only its nearest, and may leave out bonds that are over about a tenth longer. A charged defect's values depend on where its electrons go, and have the Fermi level tied to the valence band's top unless they name the conduction band. Where a strain splits either edge, dipoles and slopes take its mean, while the series takes the highest valence state and the lowest conduction one. Under biaxial strain the crystal is a film on the named plane with a free face, and under uniaxial stress a bar along the named direction with free sides, both by linear elasticity. The values hold only for the printed form and its copies under the host's symmetry. Any form on an unlike site or along an unlike bond wasn't strained, though it can lie close in energy and have slopes of the other sign.", "notes": [], "host_crystal": {"space_group": "P4_2/mnm", "a_b_c_Å": {"HSE06": [4.755, 4.755, 3.188], "DD-r²SCAN": [4.721, 4.721, 3.172], "r²SCAN": [4.76, 4.76, 3.201]}, "volume_per_atom_Å3": {"HSE06": 12.01, "DD-r²SCAN": 11.78, "r²SCAN": 12.08}, "bulk_modulus_GPa": {"HSE06": 206, "DD-r²SCAN": 227, "r²SCAN": 203}, "elastic_constants_in_HSE06_GPa": {"C11": 259, "C12": 173, "C13": 155, "C33": 454, "C44": 101, "C66": 206}, "band_gap_eV": {"HSE06": 2.94, "DD-r²SCAN": 4.32, "r²SCAN": 1.78}, "gap_under_pressure_meV_per_GPa": {"HSE06": 55.0, "DD-r²SCAN": 53.7, "r²SCAN": 53.5, "G₀W₀": 69.0}, "dipole_to_add_per_unit_charge_for_the_conduction_band_in_HSE06_eV": [10.5, 10.5, 15.2, 0.0, 0.0, 0.0]}, "states": [{"charge": 1, "net_spin_μB": 0, "structure_in_HSE06": {"point_group_within_0.1_Å": "mm2", "in_words": "One F has 3 Sn at 2.20 Å and 1 O at 2.59 Å, and lies on a site of O, which in the perfect crystal has 3 neighbours at a mean 2.06 Å.", "nearest_atoms_Å": ["F 0.00 0.00 0.00", "Sn -1.55 1.56 0.00", "Sn 1.02 -1.01 -1.67", "Sn 1.02 -1.01 1.67", "O 1.84 -1.83 0.00"]}, "Bader_charges_and_volumes_in_HSE06": "F -0.80 e and 12.0 Å³; the perfect host's O -1.32 e and 13.1 Å³; the perfect host's Sn +2.64 e and 9.8 Å³", "elastic_dipole_eV": {"HSE06": [0.8, 0.8, 2.4, 0.0, 0.0, -5.7], "DD-r²SCAN": [0.5, 0.5, 2.4, 0.0, 0.0, -5.7], "r²SCAN": [0.5, 0.5, 2.3, 0.0, 0.0, -5.4]}, "relaxation_volume_Å3": {"HSE06": 0.8, "DD-r²SCAN": 0.6, "r²SCAN": 0.6}, "relaxation_volume_with_the_Fermi_level_at_the_conduction_band_Å3": {"HSE06": 9.6, "DD-r²SCAN": 9.2, "r²SCAN": 9.2}, "slopes_of_the_formation_energy": {"meV_per_%_of_biaxial_strain": {"(0 0 1)": {"HSE06": 1, "DD-r²SCAN": 7, "r²SCAN": 6}}, "meV_per_%_of_strain_under_uniaxial_stress": {"[1 0 0]": {"HSE06": 0, "DD-r²SCAN": 1, "r²SCAN": 1}}}}], "agreement_of_the_methods": "Each of the defect's volumes and slopes has 3 methods. Of the 2 that aren't close to zero, they agree on every sign, and their range is a median 16% of the largest size.", "series_in_HSE06": {"hydrostatic_pressure": {"volume_change_%": [-1.5, 0.0, 1.5], "pressure_GPa": [3.22, 0.0, -2.96], "band_gap_eV": [3.117, 2.944, 2.778], "charge_+1": {"change_in_formation_energy_meV": [15, 0, -18], "the_same_at_the_conduction_band_meV": [188, 0, -184], "mean_distance_from_F_to_its_3_nearest_Sn_Å": [2.189, 2.202, 2.215]}}, "biaxial_strain_on_(0 0 1)": {"strain_%": [-2.0, -1.0, 0.0, 1.0, 2.0], "stress_GPa": [-6.99, -3.38, 0.0, 3.14, 6.02], "volume_change_per_unit_strain": 1.32, "band_gap_eV": [3.184, 3.058, 2.944, 2.844, 2.76], "rise_of_the_valence_top_beyond_its_mean_slope_meV": [-8, -2, 0, -2, -9], "charge_+1": {"change_in_formation_energy_meV": [-17, -4, 0, -4, -18], "the_same_at_the_conduction_band_meV": [223, 110, 0, -105, -202], "mean_distance_from_F_to_its_3_nearest_Sn_Å": [2.184, 2.192, 2.202, 2.211, 2.222]}}, "uniaxial_stress_along_[1 0 0]": {"strain_%": [-1.0, 0.0, 1.0], "stress_GPa": [-1.34, 0.0, 1.36], "volume_change_per_unit_strain": 0.27, "band_gap_eV": [2.968, 2.944, 2.923], "charge_+1": {"change_in_formation_energy_meV": [-3, 0, -3], "the_same_at_the_conduction_band_meV": [21, 0, -24], "mean_distance_from_F_to_its_3_nearest_Sn_Å": [2.2, 2.202, 2.204]}}}, "run_times": ["HSE06 relaxation and search for lower states of the perfect supercell, in the DFT code (120 atoms): 27 s on one H200.", "HSE06 relaxation and search for lower states, in the DFT code (120 atoms): 29 s on one H200.", "HSE06 relaxations and searches for lower states under strain of the perfect supercell, in the DFT code, 2 runs (120 atoms): 42 to 43 s each on one H200.", "HSE06 relaxations and searches for lower states under strain of the perfect supercell, in the DFT code (120 atoms): 67 s on one H100.", "HSE06 relaxations and searches for lower states under strain, in the DFT code (120 atoms): 148 s on one H200.", "DD-r²SCAN relaxation and search for lower states of the perfect supercell, in the DFT code (120 atoms): 31 s on one H200.", "DD-r²SCAN relaxation and search for lower states, in the DFT code (120 atoms): 34 s on one H200.", "r²SCAN relaxation and search for lower states of the perfect supercell, in the DFT code (120 atoms): 69 s on 8 vCPUs (AMD EPYC).", "r²SCAN relaxation and search for lower states, in the DFT code (120 atoms): 128 s on 8 vCPUs (AMD EPYC)."]}